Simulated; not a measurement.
{"material": "amorphous Ge₂₈Si₉Se₆₃", "family": "chalcogenide glasses", "design": {"Ge": 28, "As": 0, "Sb": 0, "Si": 9, "Ga": 0, "chalcogens": {"Se": 100}}, "nominal_atomic_percent": {"Ge": 28, "Si": 9, "Se": 63.0}, "method": "One small cell of this glass, which a learned potential quenched from the melt. r²SCAN-D3 in the DFT code relaxed the atoms without spin, in a cell whose volume the potential had set, and HSE06 was run on the result. A gap lies between a cell's highest filled and lowest empty levels at Γ. The gap without tail states leaves about four orbitals per hundred atoms out of each band. The formation energy is from the elements' crystals, with no correction. The quench is many orders of magnitude faster than any real melt's, and the glass has no hydrogen or pores, so a deposited film may be denser or lighter. This composition may crystallise or unmix when it is really melted. In tests r²SCAN-D3 lowered the potential's resting cells by 20 to 75 meV/atom, so the potential's structures are approximate.", "check_against_measurements": "None of these values has been checked against measurements.", "atoms_in_the_cell": {"Ge": 22, "Se": 50, "Si": 7}, "shows_crystalline_order": false, "formation_energy_ev_per_atom": -0.241, "r2scan_gap_ev": 1.479, "r2scan_gap_without_tail_states_ev": 1.824, "hse06_gap_ev": 1.971, "hse06_gap_without_tail_states_ev": 2.363, "relaxation": {"converged": true, "steps": 19, "energy_change_ev": -2.622, "largest_force_left_ev_per_angstrom": 0.044}, "structure_from_the_learned_potential": {"cubic_cell_side_angstrom": 13.44, "positions_angstrom": {"Ge": [[3.286, 7.741, 8.584], [1.824, 1.211, 5.575], [6.317, 10.067, 2.682], [2.045, 8.073, 5.05], [3.281, 3.543, 12.387], [9.003, 2.585, 4.752], [0.734, 6.836, 2.314], [0.382, 11.751, 4.025], [10.445, 4.734, 7.392], [7.535, 2.896, 1.745], [8.012, 5.578, 13.001], [3.105, 9.939, 10.833], [2.783, 1.157, 8.521], [11.776, 9.368, 4.723], [9.996, 10.091, 11.552], [13.382, 9.131, 11.302], [7.077, 11.614, 13.327], [9.839, 3.279, 9.453], [7.666, 12.821, 3.366], [0.349, 3.929, 0.382], [0.838, 0.81, 12.49], [11.438, 6.691, 12.362]], "Se": [[11.713, 5.056, 0.653], [5.942, 11.596, 4.468], [11.601, 3.66, 5.523], [9.772, 9.862, 5.941], [8.531, 10.889, 2.037], [12.352, 11.706, 8.304], [13.278, 1.877, 1.625], [6.371, 0.828, 1.956], [9.418, 0.12, 4.751], [6.394, 5.347, 9.467], [5.858, 6.579, 13.3], [5.035, 3.876, 6.567], [8.088, 2.262, 8.003], [8.909, 12.309, 8.588], [13.37, 6.66, 11.061], [2.264, 5.08, 1.108], [4.062, 7.981, 6.353], [0.498, 9.853, 5.866], [2.428, 8.576, 2.783], [3.877, 12.174, 10.81], [3.148, 1.2, 0.122], [8.42, 5.639, 6.347], [2.535, 5.501, 9.036], [10.832, 12.357, 11.743], [13.111, 0.316, 5.073], [6.088, 7.893, 3.618], [3.403, 13.23, 6.673], [2.202, 12.292, 2.564], [5.034, 10.447, 0.76], [8.9, 6.446, 1.582], [11.645, 1.628, 9.192], [7.721, 9.681, 11.898], [12.027, 10.792, 2.836], [1.191, 5.747, 4.832], [1.367, 2.67, 7.41], [11.31, 8.948, 13.277], [1.623, 9.474, 8.977], [7.711, 3.25, 12.829], [4.835, 8.422, 10.267], [11.314, 7.142, 3.86], [10.371, 8.916, 9.472], [1.766, 13.092, 10.138], [4.412, 2.293, 9.895], [9.367, 6.254, 11.19], [9.762, 2.811, 2.427], [0.855, 3.208, 11.557], [1.913, 9.429, 12.797], [11.99, 6.589, 7.494], [6.119, 4.405, 2.981], [2.924, 2.356, 3.777]], "Si": [[10.368, 10.652, 7.995], [4.478, 4.32, 8.751], [7.076, 4.256, 7.553], [12.394, 5.842, 5.405], [10.866, 12.969, 9.533], [1.967, 1.11, 2.132], [6.667, 6.398, 1.996]]}}, "structure_relaxed_by_dft": {"cubic_cell_side_angstrom": 13.44, "positions_angstrom": {"Ge": [[3.633, 7.572, 8.436], [1.707, 1.18, 5.445], [6.256, 10.401, 2.535], [2.143, 7.593, 5.35], [3.289, 3.478, 12.48], [8.779, 3.08, 4.964], [0.789, 6.927, 2.258], [0.054, 11.875, 3.891], [10.892, 4.878, 7.841], [7.403, 3.073, 1.866], [7.884, 5.62, 12.987], [3.03, 9.735, 10.575], [2.723, 1.137, 8.344], [11.643, 9.468, 4.692], [9.96, 9.972, 11.587], [13.244, 8.952, 10.923], [7.088, 12.025, 13.195], [10.496, 3.36, 9.995], [7.377, 13.194, 3.629], [0.265, 3.815, 0.25], [0.754, 0.668, 12.255], [11.411, 6.468, 12.244]], "Se": [[11.581, 4.823, 0.54], [5.734, 11.682, 4.468], [11.35, 3.731, 5.671], [9.693, 9.737, 6.022], [8.353, 11.536, 2.04], [12.392, 11.504, 8.245], [13.165, 1.82, 1.496], [6.074, 1.144, 2.208], [8.609, 0.574, 5.414], [6.335, 5.17, 9.92], [5.796, 6.755, 13.345], [5.695, 3.927, 6.741], [8.659, 2.5, 8.545], [9.03, 12.361, 8.694], [13.176, 6.384, 10.78], [2.237, 4.865, 0.901], [4.476, 7.658, 6.27], [0.352, 10.113, 5.498], [2.694, 8.164, 3.049], [3.795, 12.005, 10.362], [3.084, 0.989, 0.051], [8.821, 6.04, 7.262], [2.76, 5.391, 9.019], [11.065, 12.094, 11.808], [12.948, 0.455, 4.974], [6.439, 8.255, 3.556], [3.206, 13.115, 6.552], [1.836, 12.17, 2.358], [5.025, 10.797, 0.61], [8.934, 6.477, 1.482], [12.086, 1.354, 9.467], [7.805, 9.772, 12.435], [11.579, 10.989, 2.848], [0.876, 5.247, 4.217], [1.457, 2.763, 7.202], [11.511, 8.741, 13.073], [1.734, 9.036, 8.666], [7.45, 3.286, 12.948], [4.999, 8.466, 10.172], [11.375, 7.292, 3.723], [10.019, 8.85, 9.464], [1.684, 13.051, 9.985], [4.388, 2.109, 9.723], [9.263, 6.2, 11.153], [9.569, 2.821, 2.63], [0.921, 3.102, 11.478], [1.746, 9.404, 12.475], [12.551, 6.615, 7.307], [6.071, 4.7, 3.064], [2.852, 2.185, 3.633]], "Si": [[10.334, 10.599, 8.036], [4.66, 4.191, 8.753], [7.514, 4.402, 8.084], [12.366, 5.799, 5.218], [11.079, 12.801, 9.611], [1.835, 1.001, 1.988], [6.725, 6.628, 1.998]]}}, "run_times": ["a learned potential's quench at 0.5 K/ps in LAMMPS, 4 melts to a run, 4 runs (400 atoms): 4,365 to 4,528 s each on 4 vCPUs (Intel Xeon).", "a learned potential's quench of 6 small cells in LAMMPS (79 atoms): 217 s on 4 vCPUs (AMD EPYC).", "r²SCAN-D3 relaxation, 6 runs (78 to 79 atoms): 94 to 580 s each on 16 vCPUs (AMD EPYC, Intel Xeon).", "r²SCAN-D3 single point, 6 runs (78 to 79 atoms): 9 to 46 s each on 16 vCPUs (AMD EPYC, Intel Xeon).", "HSE06 single point, 6 runs (78 to 79 atoms): 21 to 66 s each on 16 vCPUs (AMD EPYC, Intel Xeon)."]}